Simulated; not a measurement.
{"material": "P-62m TaN(10-10) on I-42d CuGaTe₂(103)", "family": "metals on semiconductors and insulators", "design": {"substrate": "CuGaTe2", "film": "TaN", "fit": 1}, "method": "One abrupt interface between two stoichiometric slabs in vacuum, at 0 K, with the film strained to the substrate. Indices are on the axes of each space group's standard setting. Each crystal was relaxed beforehand in r²SCAN+rVV10 in VASP. The learned potential PET-MAD ranked its faces and endings, and with D3 chose the arrangement, and but for magnetic metals and some other magnets set the film's thinning and inner displacements and each slab's far face, which DFT holds as they are. r²SCAN+rVV10 in our DFT code (PAW, 480 eV, dipole correction) relaxed up to 6 Å on each side of the interface, and the same atoms of each slab alone, for up to three pairs of endings. The values are those of the pair with the highest work of separation less the cost of its two cuts, which is the potential's less what the bare slabs gain in DFT. Band edges are those of the unstrained bulk crystals in HSE06, plus any spin–orbit shift from r²SCAN in VASP, lined up by the atoms' potentials in each slab's middle, and followed to the interface along any field there.", "check_against_measurements": {"summary": "The barriers were compared with published measurements on 249 pairs, whatever face was measured and with a pair's two barriers related by its measured gap, and were 0.45 eV off for electrons and 0.53 for holes (root mean square), with the largest misses on wide gaps. Their differences between two substrates under one metal beat predicting none, though for electrons only narrowly without the gaps of over 5 eV, but those between two metals on one substrate didn't: they were 0.44 eV off against 0.38, though 70% of those measured at 0.2 eV or more had the right sign. The works were compared with those of 62 pairs, mostly from liquid drops on ceramics or glass and then raised by 28% (the median by which the solid metals' calculated surface energies exceed their liquids' measured surface tensions), and were 0.76 J/m² too high on average, most of all on nitrides, SiC and diamond, and their differences were worse than predicting none (1.04 against 0.54 J/m²). The dipole is unchecked. Where two metals' barriers were calculated to differ by 0.65 eV or more, the measured difference was typically a third of that, so a ranking of metals is the calculation's, and may not hold in real contacts. The 25 electron barriers that were calculated at 0.6 eV or less, with 1.5 eV or more for holes, were 0.5 eV too low on average. About a fifth of the library was added after this comparison: most of its magnets, ordered alloys and semimetals, every crystal of over 24 atoms, and those with Pr, Nd or a noble gas. Eleven electron barriers with those metals, seven of them Cr's, were then 0.77 eV off, or 0.43 without Cr on BN, which was 2.2 eV too low. Three more were stopped unfinished.", "properties": {"electron barrier": {"bar": "missed, with an error in a change of substrate of 0.63 eV, against a bar of 0.40 and 1.31 for predicting no change", "least_change_taken_as_resolved": "0.65 eV"}, "hole barrier": {"bar": "missed, with an error in a change of substrate of 0.80 eV, against a bar of 0.40 and 1.71 for predicting no change", "least_change_taken_as_resolved": "0.8 eV"}}, "failed": {"a barrier's change between two metals on one substrate": "an error of 0.44 eV, against a bar of 0.40 and 0.38 for predicting no change", "work of separation": "an error in a change of 1.04 J/m², against a bar of 0.45 and 0.54 for predicting no change"}}, "known_limit": "Against measurements of liquid metals on crystals with a gap, this method's works of separation did worse than predicting no change. They are those of ideal, clean faces, and can be many times the measured ones, above all on diamond, SiC and nitrides. Our DFT code often warns that a k-mesh, which is shifted off Γ, lacks the crystal's symmetry. For 107 bulk crystals with that warning, the HSE06 gaps were within 0.1 eV of VASP's. Its effect on the slabs is untested.", "warnings": ["Nothing tests how far the two crystals would react in time, or whether this interface could be grown. Other faces, endings or oxygen contents can give very different values."], "caution": "Some of these results are doubtful; see the notes after them.", "substrate": {"formula": "CuGaTe2", "space_group": "I-42d", "lattice_lengths_A": [6.003, 6.003, 11.971], "face": "(103)", "cells_in_the_ending": 1, "outer_planes_before_relaxing": "Te, Ga at 0.4 Å, Te at 0.8 Å, Ga at 1.2 Å", "on_the_relaxed_bare_face": "each element's outermost atom lies at a depth of 0.0 Å for Te, 1.1 Å for Ga and 2.2 Å for Cu", "hse06_gap_eV": 1.2, "r2scan_rvv10_gap_without_spin_orbit_coupling_eV": 0.78, "spin_orbit_coupling_included": true, "bare_ionisation_energy_eV": 5.3, "bare_electron_affinity_eV": 4.1}, "film": {"formula": "TaN", "space_group": "P-62m", "lattice_lengths_A": [5.193, 5.193, 2.905], "face": "(10-10)", "cells_in_the_ending": 1, "outer_planes_before_relaxing": "TaN, TaN at 1.6 Å, TaN at 2.9 Å", "on_the_relaxed_bare_face": "each element's outermost atom lies at a depth of 0.0 Å for Ta and 0.1 Å for N", "note": "The lattice lengths are the unstrained crystal's, and the bare levels the strained film's.", "bare_work_function_eV": 3.76}, "fit": "4 cells of TaN(10-10) on 1 of CuGaTe₂(103), with [0001] along [010], in 64.9 Å² and 128 atoms; the film is strained by +4.1% and +3.3% in the plane and −2.6% along its normal", "values": {"electron_barrier_eV": 0.6, "hole_barrier_eV": 0.6, "work_of_separation_J_per_m2": 2.24, "shortest_distance_across_A": 2.16, "interface_dipole_eV": -0.95}, "standard_errors": {"work_of_separation_J_per_m2": 0.02, "electron_barrier_eV": 0.06, "hole_barrier_eV": 0.06, "interface_dipole_eV": 0.06, "shortest_distance_across_A": 0.08}, "definitions": {"electron_barrier_eV": "The substrate's conduction edge less the Fermi level.", "hole_barrier_eV": "The Fermi level less the substrate's valence edge.", "work_of_separation_J_per_m2": "The energy to part the interface into two relaxed slabs, with the film still strained.", "shortest_distance_across_A": "The shortest distance between an atom of the substrate and one of the film.", "interface_dipole_eV": "How far joining raises the film's levels against the substrate's, from where a common vacuum level puts them.", "standard_errors": "Rough allowances for tied endings, a field in a slab, charge in r²SCAN's bands or a semimetal's gap on the k-mesh. They aren't statistical, and leave out the method's own error."}, "search": ["the learned potential PET-MAD, with D3's dispersion, relaxed 96 placings of 6 pairs of endings, and has a work of separation of 2.28 J/m² for this one", "CuGaTe₂ ends, before relaxing and in one cell of its face, in Te, Ga at 0.4 Å, Te at 0.8 Å, Ga at 1.2 Å", "TaN ends, before relaxing and in one cell of its face, in TaN, TaN at 1.6 Å, TaN at 2.9 Å"], "other_endings": ["in the same DFT with CuGaTe₂ ending in Cu, Te at 0.4 Å, Cu at 0.8 Å, Te at 1.3 Å, which ranks 0.04 J/m² behind: electron barrier 0.73 eV, hole barrier 0.47 eV, dipole −0.83 eV and work of separation 2.20 J/m², with a bare ionisation energy of 5.06 eV for CuGaTe₂ and N–Cu nearest across (its joined cell's furthest atom, of Cu, moved 3.15 Å; less sure, for a rearranged joined cell and the start of a reaction or of mixing)", "in the same DFT with CuGaTe₂ ending in Cu, Te at 0.4 Å, Cu at 0.8 Å, Te at 1.3 Å and TaN ending in TaN, TaN at 1.8 Å, which ranks 0.27 J/m² behind: electron barrier 0.93 eV, hole barrier 0.27 eV, dipole −0.23 eV and work of separation 1.70 J/m², with a bare ionisation energy of 5.06 eV for CuGaTe₂, a bare work function of 4.56 eV for TaN and N–Cu nearest across (its joined cell's furthest atom, of Cu, moved 1.40 Å; less sure, for a rearranged joined cell and the start of a reaction or of mixing)", "another pair of endings ties with the first, in this ranking or in the potential's alone, so its values could have come first"], "bonding": "shortest distance across 2.16 Å (N–Ga, the film's atom first); contacts within 1.17 times their covalent radii and 0.7 Å of both atoms' shortest: N–Ga 4.6 per nm² at 2.16–2.23 Å, Ta–Ga 3.1 per nm² at 2.73–2.84 Å, Ta–Te 10.8 per nm² at 2.74–3.36 Å", "structure": {"cell_A": [[6.003, 0.0, 0.0], [-3.002, 10.812, 0.0], [0.0, 0.0, 48.0]], "symbols": "Cu Te Cu Te Ga Te Ga Te Cu Te Cu Te Ga Te Ga Te Cu Te Cu Te Ga Te Ga Te Cu Te Cu Te Ga Te Ga Te Cu Te Cu Te Ga Te Ga Te Cu Te Cu Te Ga Te Ga Te Cu Te Cu Te Ga Te Ga Te Ta N N Ta Ta N Ta N N Ta Ta N Ta N N Ta Ta N Ta N N Ta Ta N Ta N N Ta Ta N Ta N N Ta Ta N Ta N N Ta Ta N Ta N N Ta Ta N Ta N N Ta Ta N Ta N N Ta Ta N Ta N N Ta Ta N Ta N N Ta Ta N", "substrate_atoms": 56, "positions_from_the_learned_potential_A": [[2.82, 5.94, 7.29], [1.12, 4.41, 6.54], [2.48, 2.63, 7.76], [1.32, 0.42, 7.33], [-0.43, 9.45, 8.54], [-1.48, 7.04, 8.64], [0.08, 4.87, 8.86], [4.49, 2.78, 9.29], [0.18, 0.79, 9.61], [1.6, 9.58, 10.17], [2.93, 7.43, 10.62], [1.49, 5.37, 11.05], [3.03, 3.26, 11.41], [1.43, 1.21, 11.84], [-0.0, 9.94, 12.25], [-1.5, 7.8, 12.63], [-0.0, 5.78, 13.08], [4.57, 3.71, 13.5], [-0.0, 1.63, 13.91], [1.5, 10.42, 14.37], [3.0, 8.28, 14.74], [1.43, 6.21, 15.16], [3.0, 4.13, 15.58], [1.5, 1.99, 15.95], [0.0, 10.78, 16.41], [-1.43, 8.71, 16.82], [-0.0, 6.63, 17.24], [4.5, 4.61, 17.69], [-0.0, 2.47, 18.07], [4.43, 0.39, 18.48], [3.0, 9.13, 18.9], [1.5, 6.99, 19.28], [3.0, 4.97, 19.73], [1.57, 2.89, 20.14], [3.0, 0.81, 20.56], [-1.5, 9.61, 21.01], [0.0, 7.47, 21.39], [4.43, 5.39, 21.81], [-0.0, 3.31, 22.22], [4.5, 1.18, 22.6], [3.0, 9.97, 23.05], [1.57, 7.89, 23.47], [3.07, 5.85, 23.95], [1.55, 3.8, 24.28], [2.96, 1.61, 24.71], [-1.6, 10.35, 25.1], [-0.02, 8.3, 25.53], [-1.57, 6.31, 26.16], [-0.09, 4.25, 26.16], [4.59, 2.14, 26.72], [2.74, 10.67, 27.08], [1.54, 8.51, 27.67], [-1.43, 6.32, 28.96], [1.67, 4.67, 27.98], [4.44, 0.93, 29.07], [1.67, 0.26, 28.71], [-1.39, 9.62, 41.46], [0.11, 8.23, 41.44], [0.11, 5.56, 40.94], [-1.39, 7.01, 40.37], [0.11, 9.58, 39.01], [0.11, 7.52, 38.89], [-1.39, 6.87, 37.46], [0.11, 5.22, 37.25], [0.11, 7.92, 36.28], [4.62, 4.15, 36.04], [0.12, 6.81, 34.57], [0.11, 4.74, 34.59], [-1.39, 9.56, 33.06], [0.14, 7.93, 32.88], [0.14, 5.17, 31.94], [-1.39, 6.82, 31.75], [0.17, 9.25, 30.17], [0.02, 7.26, 30.24], [4.61, 4.21, 41.46], [0.11, 2.82, 41.44], [0.11, 0.15, 40.94], [4.62, 1.6, 40.37], [0.11, 4.18, 39.01], [0.11, 2.11, 38.89], [4.61, 1.46, 37.46], [-2.89, 10.62, 37.25], [0.11, 2.51, 36.28], [1.61, 9.56, 36.04], [0.12, 1.39, 34.59], [3.11, 10.15, 34.55], [4.61, 4.13, 33.15], [0.14, 2.5, 32.92], [-2.89, 10.59, 31.8], [4.63, 1.51, 31.71], [0.07, 4.18, 30.17], [0.02, 2.26, 30.32], [1.61, 9.62, 41.46], [3.12, 8.23, 41.44], [3.12, 5.56, 40.94], [1.61, 7.01, 40.37], [3.12, 9.58, 39.01], [3.11, 7.52, 38.89], [1.61, 6.87, 37.46], [3.12, 5.22, 37.25], [3.11, 7.92, 36.28], [1.61, 4.15, 36.04], [3.11, 6.81, 34.57], [3.11, 4.74, 34.59], [1.61, 9.56, 33.05], [3.09, 7.93, 32.88], [3.09, 5.18, 31.93], [1.61, 6.85, 31.62], [3.05, 9.31, 30.17], [3.21, 7.31, 30.23], [1.61, 4.21, 41.46], [3.12, 2.82, 41.44], [3.12, 0.15, 40.94], [1.61, 1.6, 40.37], [3.12, 4.18, 39.01], [3.11, 2.11, 38.89], [1.61, 1.46, 37.46], [0.11, 10.62, 37.25], [3.11, 2.51, 36.28], [-1.39, 9.56, 36.04], [3.12, 1.39, 34.58], [0.12, 10.15, 34.55], [1.61, 4.12, 33.13], [3.09, 2.5, 32.91], [0.11, 10.58, 31.8], [1.62, 1.49, 31.57], [3.17, 4.15, 30.19], [3.22, 2.22, 30.3]], "relaxed_positions_A": [[2.82, 5.94, 7.29], [1.12, 4.41, 6.54], [2.48, 2.63, 7.76], [1.32, 0.42, 7.33], [-0.43, 9.45, 8.54], [-1.48, 7.04, 8.64], [0.08, 4.87, 8.86], [4.49, 2.78, 9.29], [0.18, 0.79, 9.61], [1.6, 9.58, 10.17], [2.93, 7.43, 10.62], [1.49, 5.37, 11.05], [3.03, 3.26, 11.41], [1.43, 1.21, 11.84], [0.0, 9.94, 12.25], [-1.5, 7.8, 12.63], [0.0, 5.78, 13.08], [4.57, 3.71, 13.5], [0.0, 1.63, 13.91], [1.5, 10.42, 14.37], [3.0, 8.28, 14.74], [1.43, 6.21, 15.16], [3.0, 4.13, 15.58], [1.5, 1.99, 15.95], [0.0, 10.78, 16.41], [-1.43, 8.71, 16.82], [0.0, 6.63, 17.24], [4.5, 4.61, 17.69], [0.0, 2.47, 18.07], [4.43, 0.39, 18.48], [3.0, 9.13, 18.9], [1.5, 6.99, 19.28], [3.0, 4.97, 19.73], [1.57, 2.89, 20.14], [3.0, 0.81, 20.56], [-1.5, 9.61, 21.01], [0.0, 7.47, 21.39], [4.43, 5.39, 21.81], [0.0, 3.31, 22.22], [4.5, 1.18, 22.6], [3.0, 9.97, 23.05], [1.57, 7.89, 23.47], [3.06, 5.85, 23.92], [1.57, 3.8, 24.28], [3.01, 1.63, 24.74], [-1.53, 10.35, 25.02], [-0.0, 8.27, 25.58], [-1.58, 6.29, 26.16], [-0.02, 4.31, 26.14], [4.58, 2.23, 26.78], [2.67, 10.74, 26.8], [1.59, 8.62, 27.64], [-1.45, 6.23, 29.02], [1.58, 4.8, 28.13], [4.44, 0.92, 29.1], [1.62, 0.09, 28.58], [-1.41, 9.62, 41.52], [0.1, 8.23, 41.5], [0.1, 5.56, 41.01], [-1.41, 7.01, 40.44], [0.1, 9.58, 39.07], [0.09, 7.52, 38.96], [-1.41, 6.87, 37.53], [0.1, 5.22, 37.31], [0.09, 7.92, 36.35], [4.6, 4.16, 36.11], [0.11, 6.83, 34.64], [0.1, 4.75, 34.65], [-1.4, 9.57, 33.13], [0.11, 7.93, 32.93], [0.11, 5.22, 31.99], [-1.4, 6.88, 31.78], [0.14, 9.32, 30.22], [0.01, 7.34, 30.3], [4.6, 4.21, 41.52], [0.1, 2.82, 41.5], [0.1, 0.15, 41.01], [4.6, 1.6, 40.44], [0.1, 4.18, 39.07], [0.09, 2.11, 38.96], [4.6, 1.46, 37.53], [-2.91, 10.63, 37.31], [0.09, 2.52, 36.35], [1.6, 9.56, 36.11], [0.1, 1.42, 34.64], [3.09, 10.15, 34.62], [4.59, 4.16, 33.18], [0.11, 2.52, 32.95], [-2.9, 10.6, 31.89], [4.6, 1.5, 31.76], [0.05, 4.09, 30.29], [0.0, 2.15, 30.35], [1.6, 9.62, 41.52], [3.1, 8.23, 41.5], [3.1, 5.56, 41.01], [1.6, 7.01, 40.44], [3.1, 9.58, 39.07], [3.1, 7.52, 38.96], [1.6, 6.87, 37.53], [3.1, 5.22, 37.31], [3.1, 7.92, 36.35], [1.6, 4.16, 36.11], [3.08, 6.83, 34.64], [3.09, 4.75, 34.65], [1.59, 9.54, 33.14], [3.08, 7.93, 32.93], [3.07, 5.22, 31.98], [1.6, 6.85, 31.67], [3.1, 9.36, 30.26], [3.19, 7.36, 30.29], [1.6, 4.21, 41.52], [3.1, 2.82, 41.5], [3.1, 0.15, 41.01], [1.6, 1.6, 40.44], [3.1, 4.18, 39.07], [3.1, 2.11, 38.96], [1.6, 1.46, 37.53], [0.1, 10.63, 37.31], [3.1, 2.52, 36.35], [-1.41, 9.56, 36.11], [3.09, 1.42, 34.64], [0.1, 10.16, 34.62], [1.59, 4.13, 33.17], [3.08, 2.52, 32.95], [0.1, 10.59, 31.88], [1.59, 1.5, 31.63], [3.12, 4.08, 30.29], [3.16, 2.14, 30.35]], "largest_force_eV_per_A": 0.079}, "notes_on_the_results": {"warnings": ["The joined cell has rearranged, moving an atom of Ga in CuGaTe₂ by 2.1 Å, and another search could end elsewhere.", "The crystals have begun to react or mix, and the values include that. These atoms have lost at least half of their shortest bonds to their own crystal, and are bonded to the other: 1 Te of CuGaTe₂ (from Ga to Ta)."]}, "run_times": ["structure search with the learned potential PET-MAD and D3 (128 atoms): 467 s on 16 vCPUs (AMD EPYC).", "r²SCAN+rVV10 potentials and edges of a bulk crystal in our DFT code (8 atoms): 8 s on 16 vCPUs (AMD EPYC).", "HSE06 band edges of a bulk crystal in our DFT code (8 atoms): 24 s on 16 vCPUs (Intel Xeon).", "r²SCAN+rVV10 relaxation of a slab in our DFT code, 7 runs (56 to 128 atoms): 98 to 962 s each on 16 vCPUs (AMD EPYC, Intel Xeon).", "r²SCAN+rVV10 single point of a slab in our DFT code, 5 runs (56 to 128 atoms): 71 to 497 s each on 16 vCPUs (AMD EPYC, Intel Xeon).", "r²SCAN+rVV10 single point of a slab in our DFT code, 2 runs (128 atoms): 216 to 245 s each on 60 vCPUs (AMD EPYC, Intel Xeon)."]}